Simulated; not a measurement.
{"formula": "CdBO2(OH)", "space_group": "P2_1/c", "property": "band gap", "method": {"name": "HSE06, without phonons or spin–orbit coupling, but for the values that name the coupling", "program": "dft", "known_error": "In our tests on crystals other than halides to which it gave 4 to 6 eV, HSE06 missed 14 measured band gaps by 0.4 eV on average, nearly always too narrow, and 28 edges of absorption by as much, either way."}, "notes": ["Coordinates of k are in the reciprocal axes of the conventional cell."], "values": {"band_gap_eV": 4.58, "gap_type": "indirect", "valence_top_at": "zone-boundary point k = (0.5, 0, 0)", "conduction_bottom_at": "Γ", "least_direct_gap_eV": 4.69, "least_direct_gap_at": "Γ", "band_gap_with_spin_orbit_eV": 4.58}, "structure": {"cell": {"a": 3.414, "b": 9.382, "c": 8.091, "beta": 110.63}, "sites": [["Cd", "4e", 0.0746, 0.0032, 0.2931], ["H", "4e", 0.2181, 0.7393, 0.6565], ["B", "4e", 0.2762, 0.2313, 0.0671], ["O", "4e", 0.0273, 0.6658, 0.5775], ["O", "4e", 0.3086, 0.1231, 0.5673], ["O", "4e", 0.4967, 0.6482, 0.2941]], "relaxed_in": "r²SCAN", "starting_structure": "a guess, made by putting other elements into another crystal's structure, and relaxing or resizing it with learned potentials"}, "ground_state": {"method": "r²SCAN", "program": "dft", "energy_above_hull_meV_per_atom": 0, "band_gap_eV": 3.41, "magnetic_order": "none"}, "notes_on_the_results": {"notes": ["Spin–orbit coupling doesn't change the gap in r²SCAN on this structure, and so is taken not to change HSE06's."]}, "run_times": {"this_property": ["HSE06 single point with band energies (24 atoms, 24 k-points, bands at 4 k-points): 16 s on 16 vCPUs (AMD EPYC).", "r²SCAN+SOC single point with band energies (24 atoms, 48 k-points, with a search for the band edges over many further k-points): 15 s on 16 vCPUs (AMD EPYC).", "Together these used 8.3 vCPU-minutes.", "Of these, the runs added for a study of the band edges with spin–orbit coupling (methods run: r²SCAN+SOC) used 4.0 vCPU-minutes.", "A calculation may also rest on runs that weren't added for it."]}}